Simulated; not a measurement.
{"property": "segregation of a dopant, solute or vacancy to a planar fault", "host": "TiN", "host_structure": "rock-salt", "fault": "top of the slip by 1/2[1 -1 0] on (1 1 0)", "guest": "W on a site of Ti", "series": ["Guests on sites of Ti at the top of the slip by 1/2[1 -1 0] on (1 1 0) in rock-salt TiN"], "definition": "A segregation energy is that of the cell with the guest at a site, less that with it at the reference, 11.4 Å from the fault's middle. A negative one means that the fault binds the guest. The crystal has slipped by 0.50 of the vector, where its energy is highest, so a negative one lowers the barrier to slip.", "method": "r²SCAN, with plane waves and PAW, in a fixed periodic cell of 120 sites, in which the faults lie 23 Å apart and the guest 7.3 Å from its images. The learned potential PET-MAD, which knows no charge, relaxed 15 starts, with the guest or its neighbours pushed off each site. r²SCAN relaxed every atom, from each ideal site, keeping each start's symmetry, with each atomic plane's centre held sideways. The plane waves faded out smoothly about a cutoff of 510 eV, with Gaussian smearing of 0.2 eV, and energies are taken to zero width. It was relaxed on 4×4×1 k-points, and its energy is on 10×10×2. The DFT code's search for lower electronic states ran on each final structure, on the coarser mesh, and included magnetic ones. PBEsol and RPBE repeated the main sites as single points on r²SCAN's structures, at 480 and 480 eV. The structures were scaled by 0.993 for PBEsol and 1.010 for RPBE, which brings the pure host to that functional's own volume. There is no spin–orbit coupling, and no vibration or temperature. Neighbours are listed out to 2.58 Å, or to 1.22 times the nearest one's distance if that is more.", "known_errors": "These segregation energies haven't been checked against measurements. Wider or longer cells, or denser k-meshes, moved the energies of ten substitutional solutes in nonmagnetic elemental metals by 0.005 eV (5%) on average, and at most by 0.02. Larger cells weren't tried in compounds. A search with three times the starts and no symmetry changed one of 13 cases drawn at random, none of them an interstitial, by over 0.01 eV. That was Ni in TiN, by 0.06, which can leave its site in several directions. A metal's expansion is an estimate, corrected by the finer mesh's stress and a guessed stiffness, and can differ by 0.05 Å from its relaxed structure's.", "segregation_energy_on_the_site_nearest_the_fault's_middle_eV": {"r2SCAN": -0.462, "PBEsol": -0.416, "RPBE": -0.406}, "agreement": "The methods agree on the sign. They span 0.056, or 13% of their mean size.", "sites": [{"height_ang": 1.0, "segregation_energy_eV": {"r2SCAN": -0.462, "PBEsol": -0.416, "RPBE": -0.406}, "r2SCAN": {"without_the_guest": {"neighbours_ang": "1 N at 1.997, 2 N at 2.047, 2 N at 2.116", "bader_charge_e": 1.76}, "neighbours_ang": "1 N at 2.002, 2 N at 2.110, 2 N at 2.147", "move_off_the_site_ang": 0.03, "bader_charge_e": 1.5, "segregation_on_the_coarser_mesh_eV": -0.46}}, {"height_ang": 2.41, "segregation_energy_eV": {"r2SCAN": -0.161, "PBEsol": -0.176, "RPBE": -0.169}, "r2SCAN": {"without_the_guest": {"neighbours_ang": "2 N at 2.065, 2 N at 2.116, 2 N at 2.128", "bader_charge_e": 1.86}, "neighbours_ang": "2 N at 2.111, 2 N at 2.133, 2 N at 2.143", "move_off_the_site_ang": 0.08, "bader_charge_e": 1.8, "segregation_on_the_coarser_mesh_eV": -0.169}}, {"height_ang": 3.91, "segregation_energy_eV": {"r2SCAN": -0.041}, "r2SCAN": {"without_the_guest": {"neighbours_ang": "2 N at 2.116, 4 N at 2.124", "bader_charge_e": 1.81}, "neighbours_ang": "4 N at 2.144, 2 N at 2.155", "move_off_the_site_ang": 0.05, "bader_charge_e": 1.75, "segregation_on_the_coarser_mesh_eV": -0.037}}, {"height_ang": 9.9, "segregation_energy_eV": {"r2SCAN": 0.007}, "r2SCAN": {"without_the_guest": {"neighbours_ang": "6 N at 2.116", "bader_charge_e": 1.83}, "neighbours_ang": "4 N at 2.146, 2 N at 2.150", "move_off_the_site_ang": 0.01, "bader_charge_e": 1.76, "segregation_on_the_coarser_mesh_eV": 0.005}}, {"height_ang": 11.39, "role": "the reference", "stands_at_eV": 0.0, "r2SCAN": {"without_the_guest": {"neighbours_ang": "6 N at 2.116", "bader_charge_e": 1.83}, "neighbours_ang": "6 N at 2.147", "move_off_the_site_ang": 0.0, "bader_charge_e": 1.76}}], "relaxation_volume_at_the_reference_from_the_cell's_pressure_r2SCAN_ang3": 1.0, "clean_fault_r2SCAN": {"energy_mJ_per_m2": 1446, "expansion_along_the_normal_ang": 0.37, "volume_for_each_site_ang3": 9.63}, "perfect_crystal_r2SCAN": {"space_group": "Fm-3m (225)", "unstrained_cell_to_which_the_indices_refer": {"a_ang": 4.232, "b_ang": 4.232, "c_ang": 4.232, "alpha": 90.0, "beta": 90.0, "gamma": 90.0}, "bulk_modulus_at_fixed_shape_and_sites_GPa": 296}, "structures_r2SCAN": {"about": "The atoms are those nearest the guest, in Å from it, with z along the fault's normal.", "cell_ang": [[5.985, -4.232, 0.0], [5.985, 4.232, 0.0], [0.0, -2.116, 22.804]], "at_a_height_of_1.0_ang": ["W 0.000 0.000 0.000", "N 0.000 -0.001 -2.002", "N -1.486 -0.002 1.497", "N 1.486 -0.002 1.497", "N 0.000 2.146 0.011", "N 0.000 -2.149 0.011", "Ti 0.000 2.102 -1.986", "Ti 0.000 -2.105 -1.986", "Ti 2.929 -0.002 0.016", "Ti -2.929 -0.002 0.016", "Ti -1.499 2.106 1.439", "Ti 1.499 2.106 1.439", "Ti 0.000 -0.002 2.960", "Ti -1.499 -2.109 1.438", "Ti 1.499 -2.109 1.438", "N 2.996 -0.002 -1.983", "N -2.996 -0.002 -1.983", "N 0.000 2.116 2.951", "N 0.000 -2.119 2.952", "N 2.992 2.115 0.010", "N -2.992 2.115 0.010", "Ti -1.509 -0.002 -3.419", "Ti 1.509 -0.002 -3.419"], "at_the_reference": ["W 0.000 0.000 0.000", "N 1.518 0.000 -1.517", "N -1.518 0.000 1.517", "N 1.518 0.000 1.517", "N -1.518 0.000 -1.517", "N 0.000 -2.148 0.000", "N 0.000 2.148 0.000", "Ti 1.499 -2.116 1.496", "Ti 1.498 -2.116 -1.497", "Ti -1.498 2.116 1.497", "Ti -1.499 2.116 -1.496", "Ti 1.498 2.116 1.497", "Ti 1.499 2.116 -1.496", "Ti -1.499 -2.116 1.496", "Ti -1.498 -2.116 -1.497", "Ti 2.995 0.000 0.000", "Ti -2.995 0.000 0.000", "Ti 0.000 0.000 -2.998", "Ti 0.000 0.000 2.998", "N 0.000 -2.113 2.992", "N 0.000 -2.113 -2.992", "N 0.000 2.113 2.992", "N 0.000 2.113 -2.992", "N -2.993 2.116 0.000", "N 2.993 2.116 0.000"]}, "run_times": ["r²SCAN relaxation of the perfect crystal, in the DFT code (2 atoms): 21 s on 8 vCPUs (AMD EPYC).", "r²SCAN single points of the perfect crystal, in the DFT code (30 atoms): 442 s on 8 vCPUs (AMD EPYC).", "r²SCAN relaxations and single points along a slip, in the DFT code, 6 runs (30 atoms): 153 to 212 s each on 16 vCPUs (AMD EPYC).", "a search of a guest's sites and forms on the learned potential PET-MAD (120 atoms): 49 s on 16 vCPUs (AMD EPYC).", "r²SCAN runs of the wide cell without a guest, in the DFT code, 2 runs (120 atoms): 316 to 891 s each on 16 vCPUs (AMD EPYC, AMD EPYC 9755).", "r²SCAN relaxation and single point of a guest at one site, in the DFT code, 5 runs (120 atoms): 851 to 2,850 s each on 16 vCPUs (AMD EPYC, Intel Xeon).", "PBEsol search for the perfect crystal's volume, in the DFT code (2 atoms): 8 s on 8 vCPUs (AMD EPYC).", "PBEsol single points on r²SCAN's structures, in the DFT code, 3 runs (120 atoms): 388 to 698 s each on 16 vCPUs (AMD EPYC, AMD EPYC 9755).", "RPBE search for the perfect crystal's volume, in the DFT code (2 atoms): 6 s on 8 vCPUs (AMD EPYC).", "RPBE single points on r²SCAN's structures, in the DFT code, 3 runs (120 atoms): 359 to 1,147 s each on 16 vCPUs (AMD EPYC, AMD EPYC 9755, Intel Xeon)."]}